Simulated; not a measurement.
{"series": "On Cu(111) with an adatom, one Cu atom takes 2 Cl and then one NH₃ after another", "what_changes": "their number", "about": "These values are gathered from the members' own records, and the series may have further members that aren't given here. A pair of members is compared in the methods that have both. The methods disagree on it if two put it in opposite orders, each by more than any stated margin, and it's otherwise too close to tell if one is within that margin. Signs are counted likewise. A percentage is null where the mean size is within the margin. Agreement between methods doesn't show that they're right.", "quantities": [{"quantity": "the energy of the whole removal from this site, in eV", "methods_and_checks": ["A model of a step in thermal atomic layer etching. Materials and reagents are varied systematically, so this pair needn't be a known or workable etch. Each value is the energy of its equation's right side less the left, so a large positive one is a very unfavourable step. What isn't in square brackets is a gas. Each gas is the one written molecule, though some would condense or form dimers, as those of Al and Ga do strongly. Plane-wave PAW DFT, with no zero-point terms. Learned potentials proposed the structures, r²SCAN+rVV10 converged them, and any other method is a single point on those. RPBE has no dispersion term, so can put a state that dispersion binds, as it does a large adsorbed molecule, far too high. This sort of step hasn't been checked against measurements on surfaces."], "members": [{"member": "1", "note": "[surface] + 2 HCl + NH₃ → [flat surface] + CuCl₂(NH₃) + H₂.", "r²SCAN+rVV10": -0.81, "rev-vdW-DF2": -0.53, "RPBE": -0.58}, {"member": "2", "note": "[surface] + 2 HCl + 2 NH₃ → [flat surface] + CuCl₂(NH₃)₂ + H₂.", "r²SCAN+rVV10": -1.86, "rev-vdW-DF2": -1.45, "RPBE": -1.22}], "agreement": {"margin": 0.03, "all methods but RPBE": {"on_each_member's_sign": {"agree": 2, "disagree": 0}, "on_each_pair's_order": {"agree": 1, "disagree": 0}}, "all methods": {"on_each_member's_sign": {"agree": 2, "disagree": 0}, "on_each_pair's_order": {"agree": 1, "disagree": 0}}, "rev-vdW-DF2 against r²SCAN+rVV10": {"on_each_member's_sign": {"agree": 2, "disagree": 0}, "on_each_pair's_order": {"agree": 1, "disagree": 0}, "mean_difference": 0.345, "mean_absolute_difference_as_percent_of_the_mean_size": 25.8, "mean_absolute_difference_in_changes_between_members_as_percent_of_their_mean_size": 12.4}, "RPBE against r²SCAN+rVV10": {"on_each_member's_sign": {"agree": 2, "disagree": 0}, "on_each_pair's_order": {"agree": 1, "disagree": 0}, "mean_difference": 0.435, "mean_absolute_difference_as_percent_of_the_mean_size": 32.6, "mean_absolute_difference_in_changes_between_members_as_percent_of_their_mean_size": 39.0}}}, {"quantity": "the energy of the whole removal from the bulk crystal, in eV", "methods_and_checks": ["A model of a step in thermal atomic layer etching. Materials and reagents are varied systematically, so this pair needn't be a known or workable etch. Each value is the energy of its equation's right side less the left, so a large positive one is a very unfavourable step. What isn't in square brackets is a gas. Each gas is the one written molecule, though some would condense or form dimers, as those of Al and Ga do strongly. Plane-wave PAW DFT, with no zero-point terms. Learned potentials proposed the structures, r²SCAN+rVV10 converged them, and any other method is a single point on those. RPBE has no dispersion term, so can put a state that dispersion binds, as it does a large adsorbed molecule, far too high. This sort of step hasn't been checked against measurements on surfaces."], "members": [{"member": "1", "note": "[Cu's share of the crystal] + 2 HCl + NH₃ → CuCl₂(NH₃) + H₂.", "r²SCAN+rVV10": 0.16, "rev-vdW-DF2": 0.3, "RPBE": 0.14}, {"member": "2", "note": "[Cu's share of the crystal] + 2 HCl + 2 NH₃ → CuCl₂(NH₃)₂ + H₂.", "r²SCAN+rVV10": -0.89, "rev-vdW-DF2": -0.63, "RPBE": -0.5}], "agreement": {"margin": 0.03, "all methods but RPBE": {"on_each_member's_sign": {"agree": 2, "disagree": 0}, "on_each_pair's_order": {"agree": 1, "disagree": 0}}, "all methods": {"on_each_member's_sign": {"agree": 2, "disagree": 0}, "on_each_pair's_order": {"agree": 1, "disagree": 0}}, "rev-vdW-DF2 against r²SCAN+rVV10": {"on_each_member's_sign": {"agree": 2, "disagree": 0}, "on_each_pair's_order": {"agree": 1, "disagree": 0}, "mean_difference": 0.2, "mean_absolute_difference_as_percent_of_the_mean_size": 38.1, "mean_absolute_difference_in_changes_between_members_as_percent_of_their_mean_size": 11.4}, "RPBE against r²SCAN+rVV10": {"on_each_member's_sign": {"agree": 2, "disagree": 0}, "on_each_pair's_order": {"agree": 1, "disagree": 0}, "mean_difference": 0.185, "mean_absolute_difference_as_percent_of_the_mean_size": 39.0, "mean_absolute_difference_in_changes_between_members_as_percent_of_their_mean_size": 39.0}}}]}